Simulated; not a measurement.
{"film": "amorphous In₂O₃ (in cells of 150 atoms)", "defect": "one H in an oxygen vacancy", "series": "Single H atoms in oxygen vacancies in amorphous In₂O₃ (in cells of 150 atoms), from site to site", "method": "Plane-wave PAW DFT in our DFT code, at the one k-point (¼, ¼, ¼) and at the film's own fixed lattice. r²SCAN found the structures, with the middle of a smooth cutoff at 330 eV in the searches and then at 540 eV. HSE06, DD-PBE0 and HISS are single points at those structures, at 510 eV. DD-PBE0 has 1/ε∞ = 0.238 of exact exchange, by the film's calculated ε∞, and HISS is a double range-separated hybrid. An even number of electrons was relaxed without spin, and then tested for a lower magnetic state in r²SCAN, but in the hybrids only at saddles with a narrow gap. \"HSE06, relaxed\" is no single point, but has each structure converged again in HSE06. At each charge DFT relaxed starting structures about the site, and for a full shell that stayed there a learned potential proposed more. The lowest form at the site was taken, which needn't be the lowest in the cell. Where hops were searched, it then settled, step by step, into any lower minimum that it reaches with its electrons kept, either over less than 0.2 eV or, if that minimum is no hop away, by a way no higher than its lowest hop. Values are for the settled form unless they say otherwise. Only forms with the H on metal were searched, and a hydroxyl beside trapped electrons may lie lower, as one did by 1.1 eV in r²SCAN in a cell of amorphous SnO₂. Further electrons count as the defect's if a metal within 4.2 Å of the H has a good share of them, so their trap may be a new bond beside it. Some starts at −1 moved metals, an O or the H by 1 to 3 Å to make room for one, and how fast such a form arises is unknown. The learned potential followed up only the first round of those starts, and only where that gave a new or lower form. A hop moves an O or H by over 1.5 Å to another site, or changes what an H is bonded to. It keeps any trapped electrons at every minimum and saddle on its way, and in r²SCAN has a barrier back of at least 0.15 eV. Its barrier is r²SCAN's highest saddle over the start, with no zero-point energy or correction for images. Where it has several, those within 0.1 eV of that one were tested too, and some lower ones, as where its prefactor is large. Its rate adds the waiting time over any of them that lengthens the wait by a quarter or more in some method. An untested one may still be the slowest. A rate is along that one way, and counts no time in any minimum but the start. A hop's end may fall further. A single hop may be undone, so these aren't the activation energies of diffusion. Climbing-image nudged elastic bands (NEBs) ran towards the likeliest neighbouring minima. A saddle was sought at each hump, and any that converged was relaxed down both sides, until saddles, or NEBs with no hump, joined the two ends, or a few rounds had run. The lowest hops found are given, with each sort of end in turn. Rates are from harmonic transition-state theory with quantum modes and no thermal expansion, times Skodje and Truhlar's tunnelling factor for a parabolic barrier. A prefactor is one saddle's rate divided by exp(−barrier/kT), so it includes the zero-point energy, which the barrier leaves out. Every method's rate has r²SCAN's prefactor, in which any other mode within 15 cm⁻¹ of zero counts as 15. The modes are the whole cell's, at the lower cutoff. Structures and charges are r²SCAN's. A metal counts as bonded to O and to H within 2.65 and 2.45 Å for In. A bond to O is broken or made if it passes that by 0.15 Å on both sides. Coordinates are in Å from the O, the vacant site, the H or the middle of two H.", "film's_making": "The film is modelled by 6 cubic and periodic cells of 150 atoms, with no surface and no hydrogen of their own. They're fully oxidised (In at +3), so no cation dopes them, and they have no carriers. A learned potential cooled each from a melt, at 30 K/ps from 1,900 to 700 K, at no pressure. 6 more of this film's cells were dropped for beginning to crystallise. r²SCAN relaxed the cells to zero pressure, though a cube keeps a shear stress, mostly of 1 to 2 GPa, and aged them: it put a vacancy (neutral, and +2) or a proton at each O, or a hydride beside each metal atom, relaxed, undid that and relaxed again, and kept forms that were over 0.04 eV lower with no O–O or metal–metal bond. A wider search can still find lower ones. A sputtered or ALD film isn't made so, and its structure may differ.", "known_errors": "A random sample of defects was repeated, across some tens of amorphous oxides of In or Sn with various other cations. At the same structures, 55 r²SCAN barriers differed in VASP by 0.04 eV (root mean square; 5% of their mean). Against the RPA at the same structures, 227 barriers differed by 14% of their mean in r²SCAN, 8% in HSE06, 7% in DD-PBE0 and 18% in HISS (root mean squares). On average r²SCAN's were 7% lower, and HISS's 7% higher. The following tests are of the same methods in amorphous In–Ga–Zn oxides, and not in this film. At 34 sites r²SCAN's search was repeated with twice the effort and another seed. Of their 50 lowest barriers, 37 stayed within 0.05 eV. The rest moved by a median of 24%, and three several-fold, mostly as the defect began in another form. At the full cutoff and with opposite finite differences, 12 hops' r²SCAN prefactors moved by 0.08 of a decade (root mean square; 20%), but the harmonic approximation itself wasn't tested. Converged again in cells eight times as large, in r²SCAN at the lower cutoff, 61 barriers moved by 0.10 eV (root mean square; 12% of their mean), and most where the defect rearranges the film widely. Nine more had saddles whose filled level lay over r²SCAN's conduction edge or within 0.3 eV of it, and at least four of those ionised. Even with their electrons kept at the defect, the nine fell by 25% on average (17% in HSE06 at those structures), and two by over 75%.", "lab_check": "Nothing that this method gives for defects in this film has been checked against measurements. Against six measured amorphous oxides with Sn or Mg, HSE06's gaps were on average 31% too narrow, and HISS's and DD-PBE0's 12 and 15% off (root mean squares). What follows is of the same method in oxides of In, Ga and Zn alone. We found no measured barrier or rate that is known to be this defect's, so these values are unchecked. Models of films' anneals and transistors' drift that were built on like calculations have missed their tests against measurements.", "cell": {"atoms": "In60 O90", "side_Å": 12.61, "film's_density_g/cm³": 7.01}, "site": "cell 2, site 129 (In4), an O that was chosen at random, apart from its cell's others", "charges": [{"charge": "+1", "start": {"vacant_O_site_in_the_perfect_film": {"its_metals_(and_how_many_O_each_has)": "In at 2.20 Å (5 O), In at 2.21 Å (6 O), In at 2.25 Å (6 O), In at 2.26 Å (6 O)", "Bader_charge_e": -1.27, "electron's_potential_energy_over_the_mean_at_O_eV": 0.1}, "hydrogen_is": "H on metal", "hydrogen": [{"nearest_O_Å": 2.606, "its_metals": "In at 1.98 Å (5 O), In at 2.08 Å (4 O)", "Bader_charge_e": -0.49}]}, "search": "36 relaxations at neighbouring places, 7 NEBs and 8 saddles", "ionising": "It can give electrons to the conduction band, as it becomes a hydroxyl. In r²SCAN the lowest such way found has its top 0.77 eV over the start. That is only an upper bound, and has no rate, since the band lies well over its true edge at this k-point.", "hops": [{"hop": "H moves among the metals", "saddles_on_the_way": 2, "H_moves_Å": [3.4], "film's_change": {"furthest_move": "O by 1.61 Å", "move_over_0.5_Å": "4 O and 1 In", "bonds_broken": "2 In–O", "bonds_made": "4 In–O"}, "saddle": {"its_unstable_mode_moves_most": "O", "hydrogen": [{"nearest_O_Å": 2.489, "its_metals": "In at 1.76 Å (4 O)", "Bader_charge_e": -0.36}], "moving_O's_metals": "In at 2.03 Å (5 O), In at 2.09 Å (6 O), In at 2.22 Å (4 O)", "atoms_within_3.5_Å_of_the_moving_O_xyz": "O 0.00 0.00 0.00; In 0.00 -1.59 1.27; In 0.27 0.20 -2.06; In -0.45 1.99 0.88; O -1.45 1.44 -1.57; H -0.40 1.04 2.37; In -2.64 0.03 -0.52; O 2.09 -1.48 1.71; O -0.84 -1.47 -2.58; O -1.93 -2.28 0.98; O 0.89 3.05 -0.35; O 0.65 -3.13 -0.17; O 2.23 -1.09 -2.10; O -3.02 0.48 1.50; In 2.61 -2.19 -0.24", "imaginary_wavenumber_cm⁻¹": 108}, "end": {"hydrogen_is": "H on metal", "hydrogen": [{"nearest_O_Å": 2.448, "its_metals": "In at 1.93 Å (5 O), In at 1.97 Å (5 O)", "Bader_charge_e": -0.46}]}, "end_over_the_start_eV": {"r²SCAN": 0.12, "HSE06": 0.18, "DD-PBE0": 0.17, "HISS": 0.19, "HSE06, relaxed": 0.18}, "barrier_eV": {"r²SCAN": 0.47, "HSE06": 0.5, "DD-PBE0": 0.49, "HISS": 0.52, "HSE06, relaxed": 0.49}, "barrier's_range_across_methods": {"eV": 0.05, "percent_of_their_mean": 11}, "zero-point_change_eV": -0.01, "rates": {"100 °C": {"prefactor_THz": 43.0, "log10_of_the_rate_per_second": {"r²SCAN": 7.3, "HSE06": 6.9, "DD-PBE0": 7.0, "HISS": 6.6, "HSE06, relaxed": 7.1}, "range_in_decades": 0.7, "H's_rate_over_D's": 0.9}, "250 °C": {"prefactor_THz": 49.0, "log10_of_the_rate_per_second": {"r²SCAN": 9.2, "HSE06": 8.9, "DD-PBE0": 8.9, "HISS": 8.7, "HSE06, relaxed": 9.0}, "range_in_decades": 0.5, "H's_rate_over_D's": 0.9}, "400 °C": {"prefactor_THz": 53.0, "log10_of_the_rate_per_second": {"r²SCAN": 10.2, "HSE06": 10.0, "DD-PBE0": 10.0, "HISS": 9.8, "HSE06, relaxed": 10.1}, "range_in_decades": 0.4, "H's_rate_over_D's": 0.9}}}]}], "note_on_the_runs": "A run of rough relaxations has up to four, with the time of all and the steps of the longest.", "run_times": ["rough r²SCAN relaxations of a search, in our DFT code, 9 runs (150 atoms): 420 to 1,072 s each on 4 vCPUs (AMD EPYC, Intel Xeon).", "rough r²SCAN bands, with their saddles and descents, in our DFT code, 7 runs (150 atoms): 439 to 2,099 s each on 4 vCPUs (AMD EPYC, Intel Xeon).", "r²SCAN saddle search and single point, in our DFT code, 2 runs (150 atoms): 588 to 599 s each on 8 vCPUs (Intel Xeon).", "single points in HSE06, DD-PBE0, HISS, with the search for lower states, in our DFT code, 2 runs (150 atoms): 664 to 732 s each on 16 vCPUs (AMD EPYC).", "HSE06 saddle search and single point, in our DFT code (150 atoms): 618 s on 16 vCPUs (AMD EPYC).", "r²SCAN relaxation and single point, in our DFT code (150 atoms): 292 s on 8 vCPUs (Intel Xeon).", "HSE06 relaxation and single point, in our DFT code (150 atoms): 579 s on 16 vCPUs (AMD EPYC).", "the whole cell's rough r²SCAN force constants, by finite differences, in our DFT code, 2 runs (150 atoms): 192 to 199 s each on one H100."]}